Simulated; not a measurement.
{"material": "I-42d MgGeP₂(101) on P6₃mc BeO(10-10)", "family": "junctions of semiconductors and insulators", "design": {"substrate": "BeO", "film": "MgGeP2", "fit": 1}, "method": "One abrupt interface between two stoichiometric slabs in vacuum, at 0 K, with the film strained to the substrate. Indices are on the axes of each space group's standard setting. Each crystal was relaxed beforehand in r²SCAN+rVV10 in VASP. The learned potential PET-MAD ranked its faces and endings, and with D3 chose the arrangement, and but for magnetic metals and some other magnets set the film's thinning and inner displacements and each slab's far face, which DFT holds as they are. r²SCAN+rVV10 in our DFT code (PAW, 480 eV, dipole correction) relaxed up to 6 Å on each side of the interface, and the same atoms of each slab alone, for up to three pairs of endings. The values are those of the pair with the highest work of separation less the cost of its two cuts, which is the potential's less what the bare slabs gain in DFT. Band edges are those of the unstrained bulk crystals in HSE06, plus any spin–orbit shift from r²SCAN in VASP, lined up by the atoms' potentials in each slab's middle, and followed to the interface along any field there.", "check_against_measurements": {"summary": "The valence offsets were compared with published measurements on 103 pairs, whatever face was measured, and the conduction offsets on 40, many of them derived from measured gaps. They were 0.91 and 0.93 eV off (root mean square). Half of the valence offsets were within 0.38 eV, but 19 missed by over 1 eV, and the worst by 3.9 eV. Sorted afterwards, those with a face that is said to be made neutral by a partly filled plane, or with a warning of a field, did no better than predicting no change, and those with a gap of over 6 eV were about 1.2 eV off. The work and the dipole are unchecked. About a fifth of the library was added after this comparison: most of its magnets, ordered alloys and semimetals, every crystal of over 24 atoms, and those with Pr, Nd or a noble gas.", "properties": {"valence offset": {"bar": "missed, with a mean error in a change of 0.92 eV, against a bar of 0.35 and 1.76 for predicting no change", "least_change_taken_as_resolved": "0.95 eV"}, "conduction offset": {"bar": "missed, with a mean error in a change of 0.70 eV, against a bar of 0.35 and 1.42 for predicting no change", "least_change_taken_as_resolved": "0.95 eV"}}}, "known_limit": "Our DFT code often warns that a k-mesh, which is shifted off Γ, lacks the crystal's symmetry. For 107 bulk crystals with that warning, the HSE06 gaps were within 0.1 eV of VASP's. Its effect on the slabs is untested.", "warnings": ["Nothing tests how far the two crystals would react in time, or whether this interface could be grown. Other faces, endings or oxygen contents can give very different values."], "caution": "Some of these results are doubtful; see the notes after them.", "substrate": {"formula": "BeO", "space_group": "P6_3mc", "lattice_lengths_A": [2.689, 2.689, 4.366], "face": "(10-10)", "cells_in_the_ending": 1, "outer_planes_before_relaxing": "BeO, BeO at 0.8 Å, BeO at 2.3 Å", "on_the_relaxed_bare_face": "each element's outermost atom lies at a depth of 0.0 Å for O and 0.2 Å for Be", "hse06_gap_eV": 9.59, "r2scan_rvv10_gap_without_spin_orbit_coupling_eV": 8.51, "spin_orbit_coupling_included": false, "bare_ionisation_energy_eV": 8.48, "bare_electron_affinity_eV": -1.11}, "film": {"formula": "MgGeP2", "space_group": "I-42d", "lattice_lengths_A": [5.746, 5.746, 10.588], "face": "(101)", "cells_in_the_ending": 2, "outer_planes_before_relaxing": "P, Mg₂ at 0.6 Å, P₂ at 1.4 Å, Ge₂ at 1.9 Å", "on_the_relaxed_bare_face": "each element's outermost atom lies at a depth of 0.0 Å for P, 0.5 Å for Mg and 1.2 Å for Ge", "note": "The lattice lengths are the unstrained crystal's, and the bare levels the strained film's.", "hse06_gap_eV": 2.09, "r2scan_rvv10_gap_without_spin_orbit_coupling_eV": 1.67, "spin_orbit_coupling_included": true, "bare_ionisation_energy_eV": 5.44, "bare_electron_affinity_eV": 3.35}, "fit": "2 cells of MgGeP₂(101) on 6 of BeO(10-10), with [1-1-1] along [2-42-3], in 70.4 Å² and 232 atoms; the film is strained by +4.6% and −2.7% in the plane and −0.6% along its normal", "values": {"valence_offset_eV": 4.1, "conduction_offset_eV": -3.41, "work_of_separation_J_per_m2": 0.8, "shortest_distance_across_A": 2.06, "interface_dipole_eV": 1.06, "alignment": "straddling (type I), with the lower conduction edge in MgGeP₂ and the higher valence edge in MgGeP₂"}, "standard_errors": {}, "definitions": {"valence_offset_eV": "The film's valence edge less the substrate's.", "conduction_offset_eV": "The film's conduction edge less the substrate's.", "work_of_separation_J_per_m2": "The energy to part the interface into two relaxed slabs, with the film still strained.", "shortest_distance_across_A": "The shortest distance between an atom of the substrate and one of the film.", "interface_dipole_eV": "How far joining raises the film's levels against the substrate's, from where a common vacuum level puts them."}, "search": ["the learned potential PET-MAD, with D3's dispersion, relaxed 32 placings, and has a work of separation of 0.98 J/m² for this one", "BeO ends, before relaxing and in one cell of its face, in BeO, BeO at 0.8 Å, BeO at 2.3 Å", "MgGeP₂(101) is made neutral by a partly filled outer plane, and ends, before relaxing and in 2 cells of its face, in P, Mg₂ at 0.6 Å, P₂ at 1.4 Å, Ge₂ at 1.9 Å"], "other_endings": [], "bonding": "shortest distance across 2.06 Å (Mg–O, the film's atom first); contacts within 1.17 times their covalent radii and 0.7 Å of both atoms' shortest: Mg–O 2.8 per nm² at 2.06–2.11 Å, P–Be 1.4 per nm² at 2.18 Å, Mg–Be 1.4 per nm² at 2.74 Å", "structure": {"cell_A": [[5.377, 4.366, 0.0], [-5.377, 8.732, 0.0], [0.0, 0.0, 50.4]], "symbols": "Be O Be O Be O Be O Be O Be O Be O Be O Be O Be O Be O Be O Be O Be O Be O Be O Be O Be O Be O Be O Be O Be O Be O Be O Be O Be O Be O Be O Be O Be O Be O Be O Be O Be O Be O Be O Be O Be O Be O Be O Be O Be O Be O Be O Be O Be O Be O Be O Be O Be O Be O Be O Be O Be O Be O Be O Be O Be O Be O Be O Be O Be O Be O Be O Be O Be O Be O Be O Be O Be O Be O Be O Be O Be O Be O Be O Be O Be O Be O Be O Be O Be O Be O Be O P Mg Mg P P Ge Ge P P Ge Ge P P Mg Mg P P Mg Mg P P Ge Ge P P Ge Ge P P Mg Mg P P Mg Mg P P Ge Ge P P Ge Ge P P Mg Mg P P Mg Mg P P Ge Ge P P Ge Ge P P Mg Mg P", "substrate_atoms": 168, "positions_from_the_learned_potential_A": [[-0.0, 8.59, 7.46], [-0.0, 7.11, 7.24], [-1.35, 6.56, 7.87], [-1.35, 4.9, 7.94], [-1.34, 8.72, 9.56], [-1.35, 7.09, 9.53], [-0.0, 6.56, 10.28], [-0.0, 4.9, 10.29], [-0.0, 8.73, 11.85], [-0.0, 7.08, 11.85], [-1.34, 6.55, 12.62], [-1.34, 4.9, 12.62], [-1.34, 8.73, 14.17], [-1.34, 7.08, 14.17], [-0.0, 6.55, 14.95], [-0.0, 4.9, 14.95], [-0.0, 8.73, 16.5], [-0.0, 7.08, 16.5], [-1.34, 6.55, 17.28], [-1.34, 4.9, 17.28], [-1.33, 8.73, 18.82], [-1.34, 7.09, 18.85], [-2.68, 6.53, 19.53], [-2.69, 4.91, 19.6], [0.01, 8.73, 21.26], [-0.02, 7.1, 21.22], [-1.34, 6.44, 21.68], [-1.37, 4.92, 21.96], [-0.0, 12.96, 7.46], [-0.0, 11.48, 7.24], [-1.35, 10.93, 7.87], [-1.35, 9.27, 7.94], [4.03, 4.35, 9.56], [-1.35, 11.45, 9.53], [-0.0, 10.93, 10.28], [-0.0, 9.27, 10.29], [-0.0, 13.1, 11.85], [-0.0, 11.45, 11.85], [-1.34, 10.92, 12.62], [-1.34, 9.27, 12.62], [4.03, 4.37, 14.17], [-1.34, 11.45, 14.17], [-0.0, 10.92, 14.95], [-0.0, 9.27, 14.95], [-0.0, 13.1, 16.5], [-0.0, 11.45, 16.5], [-1.34, 10.92, 17.28], [-1.34, 9.27, 17.28], [4.03, 4.39, 18.83], [-1.34, 11.46, 18.85], [2.69, 2.19, 19.54], [-2.68, 9.28, 19.59], [0.0, 0.03, 21.24], [0.02, 11.47, 21.2], [-1.33, 10.83, 21.63], [-1.4, 9.32, 21.96], [2.69, 4.23, 7.46], [2.69, 2.74, 7.24], [1.34, 2.2, 7.87], [-4.04, 9.27, 7.94], [1.34, 4.35, 9.56], [1.34, 2.72, 9.53], [2.69, 2.19, 10.28], [-2.69, 9.27, 10.29], [2.69, 4.37, 11.85], [2.69, 2.72, 11.85], [1.34, 2.18, 12.62], [-4.03, 9.27, 12.62], [1.34, 4.37, 14.17], [1.34, 2.72, 14.17], [-2.69, 10.92, 14.95], [-2.69, 9.27, 14.95], [2.69, 4.37, 16.5], [2.69, 2.72, 16.5], [1.34, 2.18, 17.28], [-4.03, 9.27, 17.28], [1.34, 4.39, 18.83], [1.34, 2.72, 18.84], [-0.01, 2.17, 19.54], [0.03, 0.54, 19.62], [2.67, 4.4, 21.22], [2.69, 2.73, 21.19], [1.33, 2.1, 21.65], [-3.96, 9.31, 21.96], [2.69, 8.59, 7.46], [2.69, 7.11, 7.24], [1.34, 6.56, 7.87], [1.34, 4.9, 7.94], [1.34, 8.72, 9.56], [1.34, 7.09, 9.53], [2.69, 6.56, 10.28], [2.69, 4.9, 10.29], [2.69, 8.73, 11.85], [2.69, 7.08, 11.85], [1.34, 6.55, 12.62], [1.34, 4.9, 12.62], [1.34, 8.73, 14.17], [1.34, 7.08, 14.17], [2.69, 6.55, 14.95], [2.69, 4.9, 14.95], [2.69, 8.73, 16.5], [2.69, 7.08, 16.5], [1.34, 6.55, 17.28], [1.34, 4.9, 17.28], [1.34, 8.73, 18.82], [1.33, 7.09, 18.84], [0.02, 6.54, 19.59], [-0.02, 4.91, 19.61], [2.66, 8.71, 21.16], [2.69, 7.09, 21.14], [1.36, 6.45, 21.94], [1.33, 4.91, 21.85], [-2.69, 8.59, 7.46], [-2.69, 7.11, 7.24], [-4.03, 6.56, 7.87], [1.34, 9.27, 7.94], [-4.03, 8.72, 9.56], [-4.03, 7.09, 9.53], [-2.69, 6.56, 10.28], [-2.69, 4.9, 10.29], [-2.69, 8.73, 11.85], [-2.69, 7.08, 11.85], [1.34, 10.92, 12.62], [1.34, 9.27, 12.62], [-4.03, 8.73, 14.17], [-4.03, 7.08, 14.17], [-2.69, 6.55, 14.95], [-2.69, 4.9, 14.95], [-2.69, 8.73, 16.5], [-2.69, 7.08, 16.5], [1.34, 10.92, 17.28], [1.34, 9.27, 17.28], [-4.04, 8.74, 18.81], [-4.03, 7.09, 18.84], [0.01, 10.9, 19.54], [-0.01, 9.28, 19.63], [-2.68, 8.75, 21.11], [-2.68, 7.1, 21.17], [1.36, 10.79, 21.66], [1.36, 9.3, 21.88], [-0.0, 4.23, 7.46], [-0.0, 2.74, 7.24], [-1.35, 2.2, 7.87], [4.03, 4.9, 7.94], [-1.34, 4.35, 9.56], [-1.35, 2.72, 9.53], [-0.0, 2.19, 10.28], [-0.0, 0.54, 10.29], [-0.0, 4.37, 11.85], [-0.0, 2.72, 11.85], [4.03, 6.55, 12.62], [4.03, 4.9, 12.62], [-1.34, 4.37, 14.17], [-1.34, 2.72, 14.17], [-0.0, 2.18, 14.95], [-0.0, 0.53, 14.95], [-0.0, 4.37, 16.5], [-0.0, 2.72, 16.5], [4.03, 6.55, 17.28], [4.03, 4.9, 17.28], [-1.34, 4.37, 18.82], [-1.35, 2.72, 18.84], [2.67, 6.53, 19.57], [2.69, 4.9, 19.58], [0.02, 4.39, 21.2], [-0.01, 2.72, 21.18], [4.01, 6.4, 21.62], [4.04, 4.92, 21.86], [1.77, 7.28, 43.16], [0.8, 4.94, 42.39], [-4.38, 7.4, 41.96], [-1.51, 3.13, 42.2], [-0.89, 10.01, 42.11], [4.77, 5.26, 41.81], [0.1, 7.98, 41.5], [-2.04, 6.67, 41.07], [2.77, 4.24, 40.95], [-2.0, 4.45, 40.25], [-2.18, 10.78, 40.3], [1.05, 1.02, 39.92], [1.38, 7.85, 39.61], [1.72, 5.41, 38.97], [-3.66, 7.49, 38.97], [-0.56, 4.38, 38.4], [-0.7, 10.88, 38.43], [0.06, 2.03, 37.71], [0.06, 8.58, 37.71], [3.24, 5.26, 36.98], [-2.14, 7.44, 36.98], [-1.58, 11.81, 36.47], [-1.58, 5.26, 36.47], [1.82, 8.49, 35.87], [1.82, 1.94, 35.87], [2.13, 6.28, 35.22], [-3.25, 8.47, 35.22], [0.04, 11.8, 34.76], [0.04, 5.25, 34.76], [0.46, 2.9, 33.96], [0.46, 9.45, 33.96], [3.54, 6.24, 33.36], [-1.84, 8.42, 33.36], [4.21, 3.91, 32.69], [-1.17, 6.09, 32.69], [2.01, 2.77, 31.96], [2.01, 9.32, 31.96], [-2.8, 9.33, 31.45], [2.58, 7.14, 31.45], [0.59, 6.0, 30.85], [-4.78, 8.19, 30.85], [0.91, 3.8, 30.2], [0.91, 10.35, 30.2], [-1.19, 9.32, 29.74], [-1.19, 2.77, 29.74], [4.65, 4.79, 28.91], [-0.98, 6.93, 29.11], [2.37, 3.7, 28.37], [-3.17, 5.97, 28.26], [-2.31, 10.13, 27.52], [3.05, 8.04, 27.64], [-4.62, 9.12, 26.87], [0.75, 6.92, 27.39], [-4.09, 6.94, 26.32], [1.38, 4.84, 26.63], [-0.52, 3.73, 25.84], [-0.58, 10.05, 25.49], [-0.17, 1.55, 25.02], [-0.06, 7.76, 25.44], [-2.27, 7.01, 24.72], [2.79, 5.29, 24.79], [-2.67, 9.22, 23.63], [-1.89, 4.64, 23.9], [1.75, 7.07, 24.03]], "relaxed_positions_A": [[-0.0, 8.59, 7.46], [-0.0, 7.11, 7.24], [-1.35, 6.56, 7.87], [-1.35, 4.9, 7.94], [-1.34, 8.72, 9.56], [-1.35, 7.09, 9.53], [-0.0, 6.56, 10.28], [0.0, 4.9, 10.29], [0.0, 8.73, 11.85], [0.0, 7.08, 11.85], [-1.34, 6.55, 12.62], [-1.34, 4.9, 12.62], [-1.34, 8.73, 14.17], [-1.34, 7.08, 14.17], [0.0, 6.55, 14.95], [0.0, 4.9, 14.95], [0.0, 8.73, 16.5], [0.0, 7.08, 16.5], [-1.34, 6.55, 17.28], [-1.34, 4.9, 17.28], [-1.33, 8.74, 18.84], [-1.34, 7.09, 18.84], [-2.68, 6.53, 19.57], [-2.69, 4.9, 19.6], [-0.01, 8.72, 21.31], [-0.03, 7.08, 21.23], [-1.36, 6.45, 21.78], [-1.37, 4.91, 21.98], [-0.0, 12.96, 7.46], [-0.0, 11.48, 7.24], [-1.35, 10.93, 7.87], [-1.35, 9.27, 7.94], [4.03, 4.35, 9.56], [-1.35, 11.45, 9.53], [-0.0, 10.93, 10.28], [0.0, 9.27, 10.29], [0.0, 13.1, 11.85], [0.0, 11.45, 11.85], [-1.34, 10.92, 12.62], [-1.34, 9.27, 12.62], [4.03, 4.37, 14.17], [-1.34, 11.45, 14.17], [0.0, 10.92, 14.95], [0.0, 9.27, 14.95], [0.0, 13.1, 16.5], [0.0, 11.45, 16.5], [-1.34, 10.92, 17.28], [-1.34, 9.27, 17.28], [4.03, 4.38, 18.84], [-1.34, 11.45, 18.84], [2.69, 2.18, 19.57], [-2.69, 9.27, 19.6], [-0.0, 0.02, 21.25], [0.01, 11.46, 21.21], [-1.33, 10.82, 21.71], [-1.39, 9.32, 21.95], [2.69, 4.23, 7.46], [2.69, 2.74, 7.24], [1.34, 2.2, 7.87], [-4.04, 9.27, 7.94], [1.34, 4.35, 9.56], [1.34, 2.72, 9.53], [2.69, 2.19, 10.28], [-2.69, 9.27, 10.29], [2.69, 4.37, 11.85], [2.69, 2.72, 11.85], [1.34, 2.18, 12.62], [-4.03, 9.27, 12.62], [1.34, 4.37, 14.17], [1.34, 2.72, 14.17], [-2.69, 10.92, 14.95], [-2.69, 9.27, 14.95], [2.69, 4.37, 16.5], [2.69, 2.72, 16.5], [1.34, 2.18, 17.28], [-4.03, 9.27, 17.28], [1.34, 4.38, 18.85], [1.34, 2.72, 18.84], [-0.01, 2.17, 19.56], [0.02, 0.53, 19.61], [2.67, 4.39, 21.24], [2.69, 2.71, 21.2], [1.32, 2.1, 21.7], [-3.98, 9.3, 21.95], [2.69, 8.59, 7.46], [2.69, 7.11, 7.24], [1.34, 6.56, 7.87], [1.34, 4.9, 7.94], [1.34, 8.72, 9.56], [1.34, 7.09, 9.53], [2.69, 6.56, 10.28], [2.69, 4.9, 10.29], [2.69, 8.73, 11.85], [2.69, 7.08, 11.85], [1.34, 6.55, 12.62], [1.34, 4.9, 12.62], [1.34, 8.73, 14.17], [1.34, 7.08, 14.17], [2.69, 6.55, 14.95], [2.69, 4.9, 14.95], [2.69, 8.73, 16.5], [2.69, 7.08, 16.5], [1.34, 6.55, 17.28], [1.34, 4.9, 17.28], [1.34, 8.73, 18.85], [1.33, 7.08, 18.84], [0.01, 6.54, 19.62], [-0.03, 4.9, 19.6], [2.66, 8.71, 21.2], [2.69, 7.08, 21.13], [1.36, 6.44, 21.97], [1.33, 4.89, 21.83], [-2.69, 8.59, 7.46], [-2.69, 7.11, 7.24], [-4.03, 6.56, 7.87], [1.34, 9.27, 7.94], [-4.03, 8.72, 9.56], [-4.03, 7.09, 9.53], [-2.69, 6.56, 10.28], [-2.69, 4.9, 10.29], [-2.69, 8.73, 11.85], [-2.69, 7.08, 11.85], [1.34, 10.92, 12.62], [1.34, 9.27, 12.62], [-4.03, 8.73, 14.17], [-4.03, 7.08, 14.17], [-2.69, 6.55, 14.95], [-2.69, 4.9, 14.95], [-2.69, 8.73, 16.5], [-2.69, 7.08, 16.5], [1.34, 10.92, 17.28], [1.34, 9.27, 17.28], [-4.03, 8.74, 18.83], [-4.03, 7.08, 18.84], [0.0, 10.9, 19.58], [-0.01, 9.27, 19.62], [-2.67, 8.74, 21.17], [-2.69, 7.09, 21.17], [1.36, 10.79, 21.72], [1.35, 9.3, 21.88], [-0.0, 4.23, 7.46], [-0.0, 2.74, 7.24], [-1.35, 2.2, 7.87], [4.03, 4.9, 7.94], [-1.34, 4.35, 9.56], [-1.35, 2.72, 9.53], [-0.0, 2.19, 10.28], [0.0, 0.54, 10.29], [0.0, 4.37, 11.85], [0.0, 2.72, 11.85], [4.03, 6.55, 12.62], [4.03, 4.9, 12.62], [-1.34, 4.37, 14.17], [-1.34, 2.72, 14.17], [0.0, 2.18, 14.95], [0.0, 0.53, 14.95], [0.0, 4.37, 16.5], [0.0, 2.72, 16.5], [4.03, 6.55, 17.28], [4.03, 4.9, 17.28], [-1.35, 4.37, 18.84], [-1.35, 2.71, 18.83], [2.67, 6.53, 19.58], [2.69, 4.89, 19.57], [0.01, 4.39, 21.23], [-0.01, 2.71, 21.18], [4.01, 6.41, 21.67], [4.04, 4.92, 21.84], [1.85, 7.27, 43.16], [0.88, 4.93, 42.39], [-4.3, 7.39, 41.95], [-1.43, 3.12, 42.2], [-0.81, 10.0, 42.11], [4.85, 5.26, 41.81], [0.18, 7.98, 41.5], [-1.97, 6.67, 41.06], [2.85, 4.24, 40.94], [-1.92, 4.44, 40.24], [-2.1, 10.78, 40.3], [1.13, 1.02, 39.91], [1.46, 7.84, 39.6], [1.8, 5.41, 38.97], [-3.59, 7.48, 38.96], [-0.48, 4.38, 38.4], [-0.62, 10.88, 38.43], [0.13, 2.02, 37.71], [0.13, 8.57, 37.71], [3.31, 5.25, 36.97], [-2.06, 7.44, 36.97], [-1.5, 11.81, 36.46], [-1.5, 5.26, 36.46], [1.89, 8.48, 35.87], [1.89, 1.93, 35.87], [2.21, 6.28, 35.21], [-3.17, 8.46, 35.21], [0.12, 11.8, 34.75], [0.12, 5.25, 34.75], [0.54, 2.9, 33.96], [0.54, 9.45, 33.96], [3.62, 6.24, 33.35], [-1.76, 8.42, 33.35], [4.29, 3.91, 32.69], [-1.09, 6.09, 32.69], [2.09, 2.77, 31.95], [2.09, 9.32, 31.95], [-2.72, 9.32, 31.44], [2.66, 7.14, 31.44], [0.67, 6.0, 30.85], [-4.71, 8.18, 30.85], [0.98, 3.8, 30.19], [0.98, 10.35, 30.19], [-1.11, 9.32, 29.73], [-1.11, 2.77, 29.73], [4.71, 4.78, 28.94], [-0.88, 6.93, 29.11], [2.45, 3.71, 28.35], [-3.07, 5.95, 28.26], [-2.2, 10.14, 27.54], [3.14, 8.02, 27.64], [-4.53, 9.11, 26.91], [0.83, 6.92, 27.35], [-4.01, 6.92, 26.35], [1.47, 4.85, 26.59], [-0.42, 3.73, 25.83], [-0.5, 10.09, 25.45], [-0.06, 1.54, 25.04], [0.0, 7.79, 25.4], [-2.22, 7.04, 24.67], [2.89, 5.22, 24.73], [-3.04, 9.28, 23.83], [-1.84, 4.63, 23.96], [1.83, 7.05, 24.02]], "largest_force_eV_per_A": 0.055}, "notes_on_the_results": {"warnings": ["MgGeP₂'s bare levels, and so the dipole, are those of its partly filled plane, and may be far from a real surface's. So may the line-up, where the crystals hardly bond.", "The joined cell has rearranged, moving an atom of Mg in MgGeP₂ by 2.1 Å, and another search could end elsewhere.", "Alone, the slab of MgGeP₂ has rearranged, moving an atom of Mg by 2.0 Å. Its bare levels are that slab's, and the work is measured against it."]}, "run_times": ["structure search with the learned potential PET-MAD and D3 (232 atoms): 874 s on 16 vCPUs (AMD EPYC).", "r²SCAN+rVV10 potentials and edges of a bulk crystal in our DFT code, 2 runs (4 to 8 atoms): 3 to 5 s each on 16 vCPUs (AMD EPYC).", "HSE06 band edges of a bulk crystal in our DFT code, 2 runs (4 to 8 atoms): 4 to 10 s each on 16 vCPUs (AMD EPYC).", "r²SCAN+rVV10 relaxation of a slab in our DFT code, 3 runs (64 to 232 atoms): 37 to 962 s each on 16 vCPUs (AMD EPYC, Intel Xeon).", "r²SCAN+rVV10 single point of a slab in our DFT code, 3 runs (64 to 232 atoms): 40 to 172 s each on 16 vCPUs (AMD EPYC, Intel Xeon)."]}